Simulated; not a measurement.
{"formula": "Rb2Na2GeS4", "space_group": "C2/c", "property": "effective masses", "method": {"name": "r²SCAN+rVV10 without spin–orbit coupling or phonons, as the bare bands' conductivity masses, averaged over each edge's carriers at 300 K", "program": "The DFT code and BoltzTraP2 26.3.1", "known_error": "In our tests against HSE06 with spin–orbit coupling, r²SCAN's mean masses were 8% off for the electrons of 12 semiconductors and 13% off for the holes of nine, which were mostly too light."}, "notes": ["A carrier's mass is the harmonic mean over directions.", "The distance to the next band is the least at one k-point, among the states within 0.1 eV of the edge.", "The remaining notes are on the crystal's structure and ground state.", "The gap in r²SCAN+rVV10 is typically 20 to 30% too narrow, by our tests."], "values": {"electron_mass_mₑ": 0.42, "electron_masses_by_direction_mₑ": {"at 5° from a": 0.33, "at 5° from the normal to the ab plane": 0.45, "along b": 0.52}, "electron_density_of_states_mass_mₑ": 0.41, "effective_density_of_conduction_states_at_300_K_per_cm3": 6.5e+18, "conduction_bottom_at": "Γ", "distance_to_the_next_conduction_band_eV": 0.73, "hole_mass_mₑ": 2.7, "hole_masses_by_direction_mₑ": {"at 2° from [101]": 1.4, "at 9° from [10−1]": 3.4, "along b": 9.1}, "hole_density_of_states_mass_mₑ": 2.6, "effective_density_of_valence_states_at_300_K_per_cm3": 1e+20, "valence_top_at": "Γ", "distance_to_the_next_valence_band_eV": 0.07}, "structure": {"cell": {"a": 7.582, "b": 21.09, "c": 6.851, "beta": 115.89}, "sites": [["Rb", "4e", 0, 0.0602, 0.25], ["Rb", "4e", 0, 0.816, 0.25], ["Na", "4e", 0, 0.2606, 0.25], ["Na", "4e", 0, 0.4589, 0.25], ["Ge", "4e", 0, 0.6212, 0.25], ["S", "8f", 0.1793, 0.3189, 0.6356], ["S", "8f", 0.2113, 0.4376, 0.0179]], "relaxed_in": "r²SCAN+rVV10", "starting_structure": "a guess, made by putting other elements into another crystal's structure, and relaxing or resizing it with learned potentials"}, "ground_state": {"method": "r²SCAN+rVV10", "program": "dft", "energy_above_hull_meV_per_atom": 0, "magnetic_order": "none"}, "run_times": {"this_property": ["r²SCAN+rVV10 single point with band energies, 6 runs (18 atoms, 24 k-points): from 9 s (bands at 90 k-points) to 51 s (bands at 233 k-points) on 16 vCPUs, summing to 2.3 min.", "BoltzTraP2, band interpolation and Boltzmann transport (18 atoms, 7 bands, 588 irreducible k-points): 24 s on 4 vCPUs (AMD EPYC).", "Together these used 39 vCPU-minutes."]}}